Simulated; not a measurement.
{"formula": "Ra3PI2", "space_group": "C2/m", "property": "orbital make-up of the electronic states", "method": {"name": "r²SCAN+rVV10, with Löwdin's projections of the states", "program": "our DFT code", "known_error": "In our tests on 61 crystals, our DFT code and VASP agreed within 0.05 eV on a centre and 1 point on a share nine times in ten, but another choice of orbitals often changes a share by 10 to 60% of itself, and typically moves a centre by 0.1 eV, or by 0.3 for an early metal's d and 0.7 for a metal's p."}, "notes": ["Our DFT code projects the states on free atoms' orbitals, made orthogonal by Löwdin's method, and our own script averages over energy, so counts and shares are approximate.", "A shell's centre is the mean energy of the middle 80% of its filled states, over all its element's atoms, and its marks are the means around their 10% and 90% points. Its count includes its share of the bonds, so a formally empty shell has one too.", "Energies are from the Fermi level, and states are counted down to −17 eV. A shell may have gaps between its marks, so its centre is a mean and needn't be a level. Weight in a distant band can pull a mark far out, and the centre too.", "Densities of states are of both spins, and are converged to about 5%, except beside narrow peaks and in dips. Those at the Fermi level are averaged over about 0.1 eV, so beside a steep edge they take in its tail.", "The rest of the states lies in shells that aren't named, such as most elements' outer s, or in no orbital, as between the atoms. Most metals' empty p shells aren't projected on, so their neighbours' counts and shares take in part of that weight.", "The empty d shell of Ra is projected on for the shares, and not for the counts.", "The d shell of Ra is wide enough to take in part of the neighbours' states, so its weight at the Fermi level can be too high.", "These states are calculated without spin–orbit coupling, which would split I 5p.", "The remaining notes are on the crystal's structure and ground state.", "Nearly all the compounds of Ra from which the hull is built are copies of like elements' compounds, so a missing competing phase is likelier than usual."], "structure": {"cell": {"a": 8.541, "b": 14.737, "c": 8.804, "beta": 108.75}, "sites": [["Ra", "4i", 0.2904, 0, 0.7875], ["Ra", "8j", 0.2455, 0.3193, 0.7806], ["P", "4g", 0, 0.3318, 0], ["I", "2a", 0, 0, 0], ["I", "2d", 0, 0.5, 0.5], ["I", "4h", 0, 0.1557, 0.5]], "relaxed_in": "r²SCAN+rVV10", "starting_structure": "a guess, made by putting other elements into another crystal's structure, with its cell estimated from like compounds, by learned potentials and a fit to DFT's volumes"}, "values": {"filled_shells": {"P 3p": {"electrons_per_atom": 4.9, "centre_eV": -2.32, "lower_mark_eV": -3.2, "upper_mark_eV": -2.0}, "I 5p": {"electrons_per_atom": 5.7, "centre_eV": -5.54, "lower_mark_eV": -6.0, "upper_mark_eV": -5.1}}, "states_at_the_fermi_level_per_eV_per_atom": 0.46, "mean_states_per_eV_per_atom_in_ranges_from_the_fermi_level": {"−1.5 to 0 eV": 0.11, "−0.3 to 0 eV": 0.35, "0 to 0.3 eV": 0.54, "0 to 1.5 eV": 0.76}, "shares_at_the_fermi_level_percent": {"Ra 6d": 83, "I 5p": 3, "P 3p": 2, "the rest": 13}, "states_at_the_fermi_level_per_eV_per_atom_of_its_element": {"Ra 6d": 0.75, "P 3p": 0.064, "I 5p": 0.034}}, "ground_state": {"method": "r²SCAN+rVV10", "program": "our DFT code", "energy_above_hull_meV_per_atom": 25, "magnetic_order": "none"}, "notes_on_the_results": {"notes": ["Within 1.5 eV of the Fermi level the density of states, per eV and atom and averaged over about 0.1 eV, is highest (1.02) at +1.20 eV. Unaveraged, it is under 0.002, as in a gap or a very light band, from about −1.89 to −0.69 eV."]}, "run_times": {"this_property": ["Our DFT code, r²SCAN+rVV10 single point with density of states, 2 runs (12 atoms, 5×5×5 k-mesh, 800-point k-mesh for the density of states): 2.5 to 4.5 min each on 16 vCPUs (Intel Xeon).", "Of these, the runs added for the analysis of the shells (methods run: r²SCAN+rVV10) used 72 vCPU-minutes.", "Of these, the runs added for the analysis of the Fermi level (methods run: r²SCAN+rVV10) used 40 vCPU-minutes.", "A calculation may also rest on runs that weren't added for it."]}}